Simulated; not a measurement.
{"formula": "KS2AtO8", "space_group": "C2/m", "property": "band gap", "method": {"name": "HSE06, without phonons or spin–orbit coupling, but for the values that name the coupling", "program": "dft", "known_error": "In our tests on 150 semiconductors to which it gave 1 to 4 eV, HSE06 missed the measured gap by 0.3 eV on average, and was up to about 1 eV too narrow in ionic ones."}, "notes": ["HSE06's band edges were sought on its k-mesh, at points where the ground state's bands lie at or near their edges, and where its own levels pointed to a narrower gap. So a place that symmetry doesn't fix is usually taken from those bands, and is only rough.", "The change that spin–orbit coupling makes to the gap is from HSE06 made self-consistent with it.", "In our tests on 16 gaps under 4 eV, HSE06 with the coupling was 0.2 eV narrower than measured on average, and it can be 1 eV narrower in an ionic crystal.", "Coordinates of k are in the reciprocal axes of the conventional cell.", "The remaining notes are on the crystal's structure and ground state.", "Nearly all the compounds of At from which the hull is built are copies of like elements' compounds, so a missing competing phase is likelier than usual.", "Spin–orbit coupling, left out unless a result names it, is strong in At. In our r²SCAN tests it raised four astatides' formation energies by 0.2 eV per At atom, lowered KAtF₄'s by as much, and narrowed the astatides' gaps by up to 0.9 eV."], "structure": {"cell": {"a": 10.558, "b": 5.284, "c": 8.453, "beta": 122.3}, "sites": [["K", "2a", 0, 0, 0], ["S", "4i", 0.4028, 0, 0.2159], ["At", "2c", 0, 0, 0.5], ["O", "4i", 0.2933, 0, 0.2682], ["O", "4i", 0.3502, 0, 0.0195], ["O", "8j", 0.0088, 0.2722, 0.3063]], "relaxed_in": "r²SCAN", "starting_structure": "a guess, made by putting other elements into another crystal's structure, with its cell estimated from like compounds, by learned potentials and a fit to DFT's volumes"}, "values": {"band_gap_eV": 3.91, "gap_type": "indirect, but nearly direct", "valence_top_at": "near k = (0, 0.57, 0)", "conduction_bottom_at": "near k = (0, 0.48, 0)", "least_direct_gap_eV": 3.92, "least_direct_gap_at": "near k = (0, 0.5, 0)", "band_gap_with_spin_orbit_eV": 4.05, "gap_type_with_spin_orbit": "indirect", "least_direct_gap_with_spin_orbit_eV": 4.2}, "ground_state": {"method": "r²SCAN", "program": "dft", "energy_above_hull_meV_per_atom": 0, "band_gap_eV": 2.97, "band_gap_with_spin_orbit_eV": 3.01, "magnetic_order": "none"}, "notes_on_the_results": {"notes": ["At their nearest, the two edges' k-points lie 0.11 Å⁻¹ apart."]}, "run_times": {"this_property": ["HSE06 single point with band energies, 2 runs (12 atoms): 21 s (24 k-points, bands at 4 k-points) and 44 s (60 k-points, bands at 8 k-points) on 16 vCPUs (Intel Xeon).", "HSE06+SOC single point with band energies (12 atoms, 24 k-points, bands at 4 k-points): 2.2 min on 16 vCPUs (AMD EPYC).", "Together these used 53 vCPU-minutes."]}}